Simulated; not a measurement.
{"property": "local vibrational modes of a defect", "host": "α-quartz SiO₂", "formula": "SiO2", "defect": "N on a site of O paired with an interstitial F", "symbol": "N_O–F_i", "charge": "-1", "space_group_of_the_host": "P3_221", "series": ["Local modes of N on a site of O paired with another defect, in α-quartz SiO₂", "Local modes of N_O–F_i in α-quartz SiO₂, by charge", "Local modes of N_O–F_i(-1) across hosts"], "method": "Every value is calculated by DFT, and not measured, in the plane-wave PAW program VASP 6.6.1, and is in the meta-GGA r²SCAN unless it's under another method's name. The cell has 72 sites, on the lattice of r²SCAN in our DFT code, with one mean-value k-point, a cutoff of 500 eV and the PAW files F_GW_new, N_GW_new, O_GW_new and Si. Its charge has a uniform background, and its forces no correction for that. Each run began with a rough one in PBEsol, from neutral atoms, whose mismatch in charge can set off a BRMIX warning there. The form and spin that it starts from were the lowest at this charge in HSE06, in a search of many sites, shapes and spins in our DFT code, on an earlier build, in which this charge is stable for some Fermi levels. That leaves out states whose carrier spreads into the host's bands. Such a search misses a lower form in about 4% of cases. r²SCAN relaxed that start, and moved each light atom (N#2 and F#1) by ±0.02 Å along three axes. The other force constants began as the perfect supercell's in r²SCAN, with guessed springs for new bonds. Those that a local mode needs were then calculated, by further moves along it, until at least 95% of it lay along calculated moves. That analysis is by our own code. To compare methods, the screened hybrid HSE06 and the GGAs PBEsol and RPBE were each set to relax the defect in that cell, and to move it there along the highest of those modes, up to three (only the highest of a degenerate set), allowing for a small change in their shape. All keep that one lattice. Each method's own would change its values. There is no dispersion term, spin–orbit coupling, temperature or zero-point expansion of the lattice.", "lab_check": "For modes of heavier atoms, r²SCAN passed a check against 45 measured lines in semiconductors, with none in an oxide. It found no mode for one. Its harmonic values of the rest were 2.0% off on average and 9% at worst, and its changes between defects in one host were 8% off, with the right sign in 269 of the 270 that were over 3%. HSE06 was about 2% off, and PBEsol and RPBE 3 to 4% too low. Over both H and heavier atoms, 45 isotope shifts were 4.6% off. Most of the measured lines were read in abstracts, reviews and tables, and no mode in a gap of the host's bands was among them.", "known_error": "In 95 defects in oxides, nitrides and other crystals with wide gaps, a cell of about twice this size changed local modes by 0.5% on average and 2.6% at most, but for one that relaxed otherwise. A 2×2×2 k-mesh changed those of about 120 defects by 0.2% on average and 3% at most. Harder PAW files at 950 eV changed 115 defects' modes by 0.5% on average and 7% at most. Moving every atom changed three defects' by at most 0.2%. A mode near a band's edge can count as local in one cell and not in another, and one can be missed if it's weakly localised, above all in a gap, or if it lies mostly on a displaced neighbour. Under 1,000 cm⁻¹ HSE06's values, which come from its forces, are now and then rough. ", "definitions": "A local mode here lies outside the perfect crystal's phonon bands (over 1% above their top, or in a gap and 2.5% clear of them), and has at least 30% of its kinetic energy on the light atoms and their neighbours. The defect's other atoms may have modes of their own, which are given apart, and only where they were calculated and lie over 2% above the bands. The point group is that of the atoms within about 3 Å of the defect, to 0.05 Å. Modes that it makes degenerate are given as one, at their mean, since the cell's shape and its k-points can split them, and can lower the point group too. Wavenumbers are harmonic unless they're called anharmonic, and are for each element's commonest isotope. Whether a mode shows in infrared absorption or Raman scattering isn't calculated. A light atom's force constants and own wavenumbers are with every other atom held, along its three principal axes, and aren't lines of a spectrum. Its quartiles are those of the wavenumbers among which its kinetic energy along that axis is shared once all atoms move. Inside the host's bands these are rough, since they rest mostly on the perfect crystal's force constants, and are no sharp lines. A small v is a vacancy.", "structure_in_r²SCAN": {"shape": "One F lies between the sites, with 1 Si at 1.73 Å and 1 N at 2.23 Å. One N lies 0.37 Å from a 2-fold site of O, with 2 Si at 1.69 to 1.73 Å. Those two atoms are 2.23 Å apart.", "point_group": "C1", "atoms_Å": {"F#1": "0.000 0.000 0.000", "N#2": "-1.144 1.822 0.585", "Si#3": "-2.620 1.303 -0.063", "Si#4": "-0.033 0.858 1.501", "O#5": "-0.056 1.887 2.874"}, "largest_force_left_eV/Å": 0.007}, "electrons_in_r²SCAN": {"net_spin_μB": 1, "moments_in_the_atoms'_spheres_μB": {"F#1": 0.09, "N#2": 0.62}, "least_gap_within_one_spin_at_the_k_point_eV": 2.56, "energies_of_other_net_spins_above_it_unrelaxed_eV": {"3 μB": 6.47}}, "top_of_the_host's_phonon_bands_in_r²SCAN": "1226 cm⁻¹, from the force constants of a perfect cell of 144 sites. Those lack the long-range field of the longest longitudinal optical waves, which may lie higher, or in a gap. Without that field a gap among the optical bands can also close, and a mode in it then isn't listed.", "local_modes": [{"r²SCAN_wavenumber_cm⁻¹": 1023, "degeneracy": 1, "lies": "in the gap between the host's phonon bands, from 861 to 1062 cm⁻¹", "motion": "N#2 moves to and fro between Si#3 and Si#4, lengthening one distance as it shortens the other: an asymmetric stretch.", "shares_of_its_kinetic_energy": {"N#2": 0.55, "Si#3": 0.14, "O#5": 0.08, "Si#4": 0.06}, "moves_for_a_longest_of_1": {"F#1": "-0.01 0.04 0.04", "N#2": "0.88 -0.09 0.48", "Si#3": "-0.33 -0.05 -0.13", "Si#4": "-0.18 0.08 -0.13", "O#5": "0.14 0.28 0.17"}, "changes_of_bonds_with_those_moves": {"N#2–Si#3": 1.27, "N#2–Si#4": -1.09, "F#1–Si#4": -0.12}, "direction_of_N#2's_move": "62° from the c axis", "isotopes_in_r²SCAN": [{"change": "¹⁵N in place of ¹⁴N at N#2", "wavenumber_cm⁻¹": 1002, "shift_cm⁻¹": -20.9}], "by_method_cm⁻¹": {"r²SCAN": 1023, "HSE06": 1034, "PBEsol": 1007, "RPBE": 991}, "methods'_range_as_%_of_their_mean": 4.2}], "light_atoms_in_r²SCAN": [{"atom": "N#2", "neighbours_Å": {"Si#3": 1.693, "Si#4": 1.733}, "angle_between_them_°": 126, "principal_axes": [{"axis": "-0.86 0.11 -0.49", "force_constant_eV/Å²": 43.9, "own_wavenumber_cm⁻¹": 924, "quartiles_cm⁻¹": [750, 1020, 1020]}, {"axis": "0.11 0.99 0.03", "force_constant_eV/Å²": 13.4, "own_wavenumber_cm⁻¹": 509, "quartiles_cm⁻¹": [360, 490, 560]}, {"axis": "0.49 -0.03 -0.87", "force_constant_eV/Å²": 7.03, "own_wavenumber_cm⁻¹": 369, "quartiles_cm⁻¹": [230, 370, 440]}]}, {"atom": "F#1", "neighbours_Å": {"Si#4": 1.729}, "principal_axes": [{"axis": "-0.05 -0.64 -0.77", "force_constant_eV/Å²": 19.7, "own_wavenumber_cm⁻¹": 531, "quartiles_cm⁻¹": [410, 530, 610]}, {"axis": "0.99 -0.11 0.03", "force_constant_eV/Å²": 7.63, "own_wavenumber_cm⁻¹": 330, "quartiles_cm⁻¹": [160, 220, 450]}, {"axis": "-0.10 -0.76 0.64", "force_constant_eV/Å²": 4.39, "own_wavenumber_cm⁻¹": 251, "quartiles_cm⁻¹": [100, 210, 280]}]}], "bonds_by_method_Å": {"mean from N#2 to Si#3 and Si#4": {"r²SCAN": 1.713, "HSE06": 1.712, "PBEsol": 1.715, "RPBE": 1.722}, "F#1–Si#4": {"r²SCAN": 1.729, "HSE06": 1.715, "PBEsol": 1.753, "RPBE": 1.759}}, "host_crystal": {"primitive_cell_Å": ["4.9192 0.0000 0.0000", "-2.4596 4.2602 0.0000", "0.0000 0.0000 5.4160"], "supercell_matrices": {"72 sites": [[-1, -2, -1], [1, 2, -1], [2, 0, -1]]}}, "run_times": ["r²SCAN relaxation, force constants and local modes, in VASP, in the small cell (73 atoms): 6,637 s on 16 vCPUs (AMD EPYC).", "HSE06 relaxation and displacements, in VASP, in the small cell (73 atoms): 3,847 s on 32 vCPUs (AMD EPYC).", "PBEsol relaxation and displacements, in VASP, in the small cell (73 atoms): 1,008 s on 16 vCPUs (AMD EPYC).", "RPBE relaxation and displacements, in VASP, in the small cell (73 atoms): 817 s on 16 vCPUs (Intel Xeon).", "r²SCAN single point at another spin, in VASP, in the small cell (73 atoms): 169 s on 16 vCPUs (AMD EPYC)."]}